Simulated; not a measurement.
{"formula": "CePt2Zn", "space_group": "P6_3/mmc", "property": "magnetic ground state among collinear orders", "method": {"name": "r²SCAN", "program": "dft", "known_error": "On compounds of Ce, Yb and the actinides in our tests, it told rightly whether a magnet has a net moment or is an antiferromagnet in 29 of 41, and gave moments to 30 of 43 that have no magnetic order. Its competing phases and elements may have used any of our builds. Put on one zero, their energies agreed within 0.13 meV per atom in nine of ten, but about one magnetic run in fifty ended in another state."}, "notes": ["The moments are spins alone, and a site's is that within a sphere whose radius is about 0.4 of its atom's shortest bond.", "The values with spin–orbit coupling rest on a further run, with no atom moved and the spins started along c. All the others leave it out. A small change in Ce's spin doesn't show that the coupling matters little.", "r²SCAN leaves the 4f electron of trivalent Ce at the Fermi level, which can make an insulator a metal. A partly filled 4f shell has several states in r²SCAN, and a calculation can end in one that is up to 0.1 eV per atom above the lowest.", "r²SCAN can give a metal moments that are too large, or that the real one lacks, and can choose the wrong order.", "The moment on Ce is the spin alone, without the orbital moment, which opposes the spin and is usually larger."], "caution": "Some of these results are doubtful; see the notes after them.", "structure": {"cell": {"a": 4.396, "c": 9.333}, "sites": [["Ce", "2c", "1/3", "2/3", 0.25], ["Pt", "4f", "1/3", "2/3", 0.5782], ["Zn", "2a", 0, 0, 0]], "relaxed_in": "r²SCAN", "starting_structure": "a guess, made by putting other elements into another crystal's structure, and relaxing or resizing it with learned potentials"}, "values": {"magnetic_order": "antiferromagnetic", "kind_of_order_is_decided_in_this_method": false, "net_moment_μB_per_formula_unit": 0.0, "site_moments_μB": {"Ce": [0.71, -0.71]}, "with_spin_orbit": {"sizes_of_spin_moments_μB": {"Ce": 0.61}}, "without_it_on_the_same_k_points": {"sizes_of_spin_moments_μB": {"Ce": 0.7}}, "list_of_orders": [{"order": "spins opposed in none of the Ce–Ce pairs at 4.40 Å and half at 5.27 Å", "energy_meV_per_magnetic_atom": -16.6}, {"order": "spins opposed in 2/3 of the Ce–Ce pairs at 4.40 Å and half at 5.27 Å", "energy_meV_per_magnetic_atom": -13.4}, {"order": "parallel spins", "energy_meV_per_magnetic_atom": 0}, {"order": "spins opposed in 2/3 of the Ce–Ce pairs at 4.40 Å and 1/3 at 5.27 Å", "energy_meV_per_magnetic_atom": 5.4}, {"order": "the ground state's order (spins opposed in none of the Ce–Ce pairs at 4.40 Å and all at 5.27 Å)", "energy_meV_per_magnetic_atom": 6.4}]}, "ground_state": {"method": "r²SCAN", "program": "dft", "energy_above_hull_meV_per_atom": 17}, "notes_on_the_results": {"notes": ["By their coarse meshes of k-points, the list's energies can be several meV off.", "Learned potentials relaxed some other structures of this formula and put them higher, and DFT didn't calculate them, so one may still be lower.", "The magnetic order is undecided, since the lowest states are too close to rank with confidence. One of them has a net moment of 0.7 μB per formula unit, and the values are for another. Spins are parallel out to 4.40 Å, and opposed in all of the Ce–Ce pairs at 5.31 Å and in all at 6.90 Å. The spins form alternating (001) layers, 4.7 Å apart.", "This is the lowest state found from seven collinear starts. The list's distances and energies, per Ce, are from rougher runs with fewer k-points, on the structure to which parallel spins first relaxed. With the two compared states relaxed and with the full k-points, this state lies 0.7 meV per Ce below parallel spins. The order that is lowest in the list ends 1.3 meV per Ce above this one. The list leaves out further states, from +6.4 up.", "Parallel spins gain 18.8 meV per Ce by a distortion that changes the crystal's symmetry, to which an opposed order led, and the comparison allows for that. Much of that gain may come from another filling of the f orbitals, and not from the atoms' moves.", "A distortion to a lower symmetry shifts atoms by up to 0.01 Å, which is averaged out in the structure that is given."]}}